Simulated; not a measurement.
{"property": "how strain changes a point defect's energies", "host": "monoclinic HfO2", "formula": "HfO2", "defect": "Ag on a site of Hf", "symbol": "Ag_Hf", "method": "Plane-wave PAW DFT, in a supercell of 144 sites with one k-point away from Γ, Gaussian smearing of 0.01 eV and no symmetry, at 0 K and without vibrations, dispersion or spin–orbit coupling. Each charge starts from its own lowest site, structure and spin, which a search of many sites, rebonded shapes and random moves had found in r²SCAN and HSE06, without strain. HSE06 relaxed the atoms to 0.005 eV/Å without strain, and to 0.01 at each strain of the series. DD-r²SCAN and r²SCAN each moved the atoms again, without strain. Each method has its own lattice and elastic constants, and its cutoff's middle is 510 eV in HSE06, 570 eV in DD-r²SCAN and 570 eV in r²SCAN. DD-r²SCAN is a dielectric-dependent global hybrid on r²SCAN, whose 22.0% of exact exchange is the inverse of r²SCAN's optical permittivity. Each relaxed cell was searched for lower electronic states, with an open shell's net spin held. A strained one starts from the unstrained structure and magnetic order, so another form may come lower under strain. Dipoles come from the stress less the perfect supercell's, averaged over the defect's own symmetry. Charged formation energies have Kumagai and Oba's correction, with r²SCAN's static permittivity and its slope in the strain. Their dipoles take the band edge's own slope, in place of the program's estimated offset.", "known_error": "Against measurements, and as a share of their mean size, HSE06 missed the volumes of 12 dopants in Si, Ge, GaAs and diamond by 20% on average, the pressure shifts of 16 levels in Si, Ge, GaAs and InP by 19%, and the traceless dipoles of 6 defects in Si and diamond by 26%, with every clear sign right. Most of those levels' shifts are largely the band's own. No other host was checked, and so no oxide or nitride.", "definitions": "Strain and stress are positive in tension. The conventional cell's a lies along x and its b in the plane of x and y, and tensors are listed as xx, yy, zz, yz, xz and xy. The elastic dipole is minus the formation energy's slope in the strain, with the atoms' chemical potentials fixed. The relaxation volume is that energy's slope in the pressure, where 1 Å³ is 6.24 meV/GPa. It's the crystal's change of volume at a fixed number of sites. An atom's listed neighbours are only its nearest, and may leave out bonds that are over about a tenth longer. A charged defect's values depend on where its electrons go, and have the Fermi level tied to the valence band's top unless they name the conduction band. Where a strain splits either edge, dipoles and slopes take its mean, while the series takes the highest valence state and the lowest conduction one. Under biaxial strain the crystal is a film on the named plane with a free face, and under uniaxial stress a bar along the named direction with free sides, both by linear elasticity. The values hold only for the printed form and its copies under the host's symmetry. Any form on an unlike site or along an unlike bond wasn't strained, though it can lie close in energy and have slopes of the other sign.", "notes": ["By the search it can also take the charge 0, +1 and +2, at which it wasn't strained.", "All the methods share a supercell and k-point that needn't have the host's symmetry. Where an unpaired electron has nearly equal orbitals to choose from, that can pick one or turn the dipole."], "host_crystal": {"space_group": "P2_1/c", "a_b_c_Å": {"HSE06": [5.127, 5.174, 5.302], "DD-r²SCAN": [5.102, 5.164, 5.274], "r²SCAN": [5.113, 5.182, 5.295]}, "β_in_HSE06_degrees": 99.6, "volume_per_atom_Å3": {"HSE06": 11.56, "DD-r²SCAN": 11.42, "r²SCAN": 11.53}, "bulk_modulus_GPa": {"HSE06": 209, "DD-r²SCAN": 202, "r²SCAN": 195}, "elastic_constants_in_HSE06_GPa": {"C11": 358, "C12": 180, "C13": 107, "C15": 45, "C22": 421, "C23": 174, "C25": -9, "C33": 305, "C35": 2, "C44": 97, "C46": -11, "C55": 101, "C66": 141}, "band_gap_eV": {"HSE06": 5.72, "DD-r²SCAN": 6.59, "r²SCAN": 4.59}, "gap_under_pressure_meV_per_GPa": {"HSE06": 0.4, "DD-r²SCAN": 7.8, "r²SCAN": 5.4}, "dipole_to_add_per_unit_charge_for_the_conduction_band_in_HSE06_eV": [0.9, 1.7, -2.1, 0.0, -2.7, 0.0]}, "states": [{"charge": -1, "net_spin_μB": 0, "structure_in_HSE06": {"point_group_within_0.1_Å": "1", "in_words": "One Ag has 4 O at 1.94 to 2.01 Å, and lies 0.72 Å from a site of Hf, which in the perfect crystal has 7 neighbours at a mean 2.15 Å.", "nearest_atoms_Å": ["Ag 0.00 0.00 0.00", "O -0.87 1.73 0.01", "O -1.50 -0.94 -0.85", "O 0.98 -1.53 0.78", "O 1.38 1.06 1.01"]}, "Bader_charges_and_volumes_in_HSE06": "Ag +1.30 e and 13.3 Å³; the perfect host's Hf +2.77 e and 9.8 Å³; the perfect host's O -1.39 e and 12.5 Å³", "elastic_dipole_eV": {"HSE06": [5.9, 9.7, 1.7, -1.7, -1.7, -2.9], "DD-r²SCAN": [5.3, 9.0, 1.4, -1.6, -1.4, -2.9], "r²SCAN": [5.8, 9.3, 1.5, -1.6, -1.1, -2.8]}, "relaxation_volume_Å3": {"HSE06": 3.6, "DD-r²SCAN": 3.0, "r²SCAN": 3.3}, "relaxation_volume_with_the_Fermi_level_at_the_conduction_band_Å3": {"HSE06": 3.5, "DD-r²SCAN": 1.7, "r²SCAN": 2.5}, "slopes_of_the_formation_energy": {"meV_per_%_of_biaxial_strain": {"(0 0 1)": {"HSE06": -146, "DD-r²SCAN": -134, "r²SCAN": -139}}, "meV_per_%_of_strain_under_uniaxial_stress": {"[1 0 0]": {"HSE06": -28, "DD-r²SCAN": -23, "r²SCAN": -25}}}}, {"charge": -2, "net_spin_μB": 1, "structure_in_HSE06": {"point_group_within_0.04_Å": "1", "in_words": "One Ag has 4 O at 2.06 to 2.22 Å, and lies 0.47 Å from a site of Hf, which in the perfect crystal has 7 neighbours at a mean 2.15 Å. The largest moments, in μB, are 0.53 on Ag, 0.13 on O, 0.11 on O and 0.10 on O.", "nearest_atoms_Å": ["Ag 0.00 0.00 0.00", "O -1.65 -1.01 -0.71", "O -0.99 1.79 0.29", "O 0.95 -1.54 1.11", "O 1.39 1.16 1.29"]}, "Bader_charges_and_volumes_in_HSE06": "Ag +1.09 e and 14.3 Å³", "elastic_dipole_eV": {"HSE06": [14.8, 12.4, 3.8, -1.0, -0.3, -2.8], "DD-r²SCAN": [15.1, 11.7, 4.9, -1.0, -0.2, -2.8], "r²SCAN": [14.8, 11.7, 4.6, -1.0, 0.1, -2.6]}, "relaxation_volume_Å3": {"HSE06": 7.2, "DD-r²SCAN": 7.6, "r²SCAN": 7.6}, "relaxation_volume_with_the_Fermi_level_at_the_conduction_band_Å3": {"HSE06": 7.0, "DD-r²SCAN": 5.1, "r²SCAN": 5.9}, "slopes_of_the_formation_energy": {"meV_per_%_of_biaxial_strain": {"(0 0 1)": {"HSE06": -239, "DD-r²SCAN": -222, "r²SCAN": -221}}, "meV_per_%_of_strain_under_uniaxial_stress": {"[1 0 0]": {"HSE06": -97, "DD-r²SCAN": -101, "r²SCAN": -97}}}}, {"charge": -3, "net_spin_μB": 0, "structure_in_HSE06": {"point_group_within_0.1_Å": "1", "in_words": "One Ag has 3 O at 2.26 to 2.30 Å and 4 O at 2.46 to 2.52 Å, and lies on a site of Hf, which in the perfect crystal has 7 neighbours at a mean 2.15 Å. The host's other largest moves are O by 0.31 Å.", "nearest_atoms_Å": ["Ag 0.00 0.00 0.00", "O -1.20 1.79 0.69", "O -1.96 -1.05 -0.39", "O 0.76 -1.54 1.53", "O 1.25 -1.63 -1.34", "O -0.77 0.74 -2.24", "O 1.27 1.25 1.75", "O 1.78 1.32 -1.21"]}, "Bader_charges_and_volumes_in_HSE06": "Ag +0.69 e and 15.6 Å³", "elastic_dipole_eV": {"HSE06": [25.2, 16.2, 9.0, -0.5, 0.1, -1.4], "DD-r²SCAN": [26.1, 15.7, 10.9, -0.4, 0.0, -1.5], "r²SCAN": [24.7, 14.8, 10.1, -0.5, 0.2, -1.3]}, "relaxation_volume_Å3": {"HSE06": 12.6, "DD-r²SCAN": 13.9, "r²SCAN": 13.5}, "relaxation_volume_with_the_Fermi_level_at_the_conduction_band_Å3": {"HSE06": 12.4, "DD-r²SCAN": 10.2, "r²SCAN": 10.9}, "slopes_of_the_formation_energy": {"meV_per_%_of_biaxial_strain": {"(0 0 1)": {"HSE06": -330, "DD-r²SCAN": -313, "r²SCAN": -299}}, "meV_per_%_of_strain_under_uniaxial_stress": {"[1 0 0]": {"HSE06": -178, "DD-r²SCAN": -190, "r²SCAN": -179}}}}], "levels": [{"transition": "(-1/-2)", "above_the_valence_band_eV": {"HSE06": 2.09, "DD-r²SCAN": 2.44, "r²SCAN": 1.57}, "growth_of_its_distance_from_the_valence_band_meV_per_GPa": {"HSE06": 22, "DD-r²SCAN": 29, "r²SCAN": 27}, "growth_of_its_distance_from_the_conduction_band_meV_per_GPa": {"HSE06": -22, "DD-r²SCAN": -21, "r²SCAN": -21}}, {"transition": "(-2/-3)", "above_the_valence_band_eV": {"HSE06": 2.95, "DD-r²SCAN": 3.47, "r²SCAN": 2.37}, "growth_of_its_distance_from_the_valence_band_meV_per_GPa": {"HSE06": 34, "DD-r²SCAN": 39, "r²SCAN": 37}, "growth_of_its_distance_from_the_conduction_band_meV_per_GPa": {"HSE06": -34, "DD-r²SCAN": -32, "r²SCAN": -31}}], "agreement_of_the_methods": "Each of the defect's volumes and slopes has 3 methods. Of the 16 that aren't close to zero, they agree on every sign, and their range is a median 9% of the largest size. They agree on the order of the charges' volumes.", "series_in_HSE06": {"hydrostatic_pressure": {"volume_change_%": [-1.5, 0.0, 1.5], "pressure_GPa": [3.05, 0.0, -3.16], "band_gap_eV": [5.732, 5.718, 5.723], "charge_-1": {"change_in_formation_energy_meV": [65, 0, -77], "mean_distance_from_Ag_to_its_4_nearest_O_Å": [1.969, 1.974, 1.98]}, "charge_-2": {"change_in_formation_energy_meV": [146, 0, -137], "mean_distance_from_Ag_to_its_4_nearest_O_Å": [2.111, 2.119, 2.127]}, "charge_-3": {"change_in_formation_energy_meV": [257, 0, -239], "mean_distance_from_Ag_to_its_7_nearest_O_Å": [2.385, 2.397, 2.412]}, "(-1/-2)_above_the_valence_band_eV": [2.174, 2.092, 2.032], "(-2/-3)_above_the_valence_band_eV": [3.062, 2.952, 2.85]}, "biaxial_strain_on_(0 0 1)": {"strain_%": [-2.0, -1.0, 0.0, 1.0, 2.0], "stress_GPa": [-8.91, -4.41, 0.0, 4.24, 8.28], "volume_change_per_unit_strain": 1.08, "band_gap_eV": [5.882, 5.782, 5.718, 5.67, 5.63], "rise_of_the_valence_top_beyond_its_mean_slope_meV": [-37, -8, 0, -7, -28], "charge_-1": {"change_in_formation_energy_meV": [335, 154, 0, -140, -269], "mean_distance_from_Ag_to_its_4_nearest_O_Å": [1.957, 1.966, 1.974, 1.984, 1.993]}, "charge_-2": {"change_in_formation_energy_meV": [525, 248, 0, -230, -444], "mean_distance_from_Ag_to_its_4_nearest_O_Å": [2.123, 2.116, 2.119, 2.126, 2.135]}, "charge_-3": {"change_in_formation_energy_meV": [684, 335, 0, -322, -632], "mean_distance_from_Ag_to_its_7_nearest_O_Å": [2.366, 2.381, 2.397, 2.413, 2.43]}, "(-1/-2)_above_the_valence_band_eV": [2.283, 2.186, 2.092, 2.002, 1.918], "(-2/-3)_above_the_valence_band_eV": [3.11, 3.039, 2.952, 2.859, 2.763]}, "uniaxial_stress_along_[1 0 0]": {"strain_%": [-1.0, 0.0, 1.0], "stress_GPa": [-2.48, 0.0, 2.59], "volume_change_per_unit_strain": 0.49, "band_gap_eV": [5.737, 5.718, 5.7], "charge_-1": {"change_in_formation_energy_meV": [22, 0, -34], "mean_distance_from_Ag_to_its_4_nearest_O_Å": [1.973, 1.974, 1.976]}, "charge_-2": {"change_in_formation_energy_meV": [93, 0, -102], "mean_distance_from_Ag_to_its_4_nearest_O_Å": [2.115, 2.119, 2.123]}, "charge_-3": {"change_in_formation_energy_meV": [174, 0, -184], "mean_distance_from_Ag_to_its_7_nearest_O_Å": [2.394, 2.397, 2.401]}, "(-1/-2)_above_the_valence_band_eV": [2.163, 2.092, 2.024], "(-2/-3)_above_the_valence_band_eV": [3.033, 2.952, 2.87]}}, "run_times": ["HSE06 relaxation and search for lower states of the perfect supercell, in the DFT code (144 atoms): 42 s on one H200.", "HSE06 relaxation and search for lower states, in the DFT code, 3 runs (144 atoms): 42 to 45 s each on one H200.", "HSE06 relaxations and searches for lower states under strain of the perfect supercell, in the DFT code, 2 runs (144 atoms): 76 to 92 s each on one H200.", "HSE06 relaxations and searches for lower states under strain of the perfect supercell, in the DFT code (144 atoms): 138 s on one H100.", "HSE06 relaxations and searches for lower states under strain, in the DFT code, 3 runs (144 atoms): 249 to 294 s each on one H200.", "DD-r²SCAN relaxation and search for lower states of the perfect supercell, in the DFT code (144 atoms): 56 s on one H200.", "DD-r²SCAN relaxation and search for lower states, in the DFT code, 3 runs (144 atoms): 51 to 58 s each on one H200.", "r²SCAN relaxation and search for lower states of the perfect supercell, in the DFT code (144 atoms): 178 s on 16 vCPUs (AMD EPYC).", "r²SCAN relaxation and search for lower states, in the DFT code, 3 runs (144 atoms): 135 to 213 s each on 16 vCPUs (AMD EPYC, Intel Xeon)."]}